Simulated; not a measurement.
{"material": "amorphous Mg₅₅Si₃₇Ti₈ oxynitride with 36% N", "family": "silicate, aluminate and oxynitride glasses", "design": {"Al": 0, "Mg": 55, "Sr": 0, "La": 0, "Y": 0, "Sc": 0, "Ta": 0, "Ti": 8, "nitrogen": 36}, "nominal_atomic_percent": {"Mg": 24.68, "Si": 16.6, "Ti": 3.59, "O": 35.28, "N": 19.85}, "method": "One small cell of this glass, which a learned potential quenched from the melt. r²SCAN in the DFT code relaxed the atoms without spin, in a cell whose volume the potential had set, and HSE06 was run on the result. A gap lies between a cell's highest filled and lowest empty levels at Γ, so tail and defect states count. The formation energy is from the elements' crystals and O₂ and N₂ molecules, with no correction. The quench is many orders of magnitude faster than any real melt's, and the glass has no hydrogen or pores, so a deposited film may be denser or lighter. This composition may crystallise, unmix or lose nitrogen when it is really melted.", "check_against_measurements": "None of these values has been checked against measurements.", "atoms_in_the_cell": {"Mg": 20, "N": 16, "O": 28, "Si": 13, "Ti": 3}, "shows_crystalline_order": false, "formation_energy_ev_per_atom": -2.22, "r2scan_gap_ev": 3.155, "hse06_gap_ev": 4.185, "relaxation": {"converged": true, "steps": 7, "energy_change_ev": -0.13, "largest_force_left_ev_per_angstrom": 0.026}, "structure_from_the_learned_potential": {"cubic_cell_side_angstrom": 9.802, "positions_angstrom": {"Mg": [[9.115, 4.19, 0.056], [0.42, 3.675, 6.455], [5.653, 5.137, 8.777], [8.05, 6.209, 7.502], [5.337, 1.413, 3.319], [1.635, 8.425, 8.075], [8.102, 9.074, 3.01], [0.859, 6.903, 1.912], [8.878, 8.885, 0.278], [5.552, 7.299, 5.782], [6.247, 0.145, 7.641], [7.926, 1.559, 0.779], [3.995, 7.612, 0.69], [1.317, 7.356, 5.286], [4.768, 4.874, 3.61], [0.432, 1.638, 2.505], [3.018, 2.559, 4.845], [8.186, 1.853, 5.386], [3.167, 5.208, 6.103], [8.33, 6.108, 4.159]], "N": [[0.278, 1.705, 6.672], [4.519, 0.1, 9.727], [9.008, 3.696, 4.376], [2.05, 1.295, 8.955], [3.329, 5.948, 2.135], [1.815, 8.165, 3.416], [8.64, 7.393, 1.725], [1.309, 5.562, 0.158], [6.844, 5.157, 2.996], [2.238, 4.072, 7.685], [1.943, 9.213, 6.194], [8.977, 9.672, 5.018], [1.38, 3.407, 2.47], [2.584, 0.97, 1.843], [6.364, 5.317, 6.806], [3.903, 6.569, 4.754]], "O": [[1.783, 6.624, 7.273], [9.553, 4.959, 7.881], [9.167, 7.009, 5.833], [0.459, 5.857, 3.546], [6.748, 1.878, 6.682], [4.76, 9.034, 6.582], [3.814, 0.479, 4.398], [1.449, 1.048, 4.17], [3.504, 1.63, 6.611], [4.015, 8.576, 2.587], [3.243, 3.534, 0.578], [7.156, 0.054, 9.472], [7.299, 8.274, 7.047], [4.01, 5.91, 9.424], [2.267, 8.531, 0.165], [4.047, 2.906, 3.011], [7.152, 7.844, 4.462], [9.264, 2.274, 9.241], [6.404, 0.389, 2.076], [8.26, 3.209, 1.744], [9.121, 0.365, 1.735], [1.763, 4.123, 5.043], [4.465, 3.828, 5.376], [0.005, 9.467, 8.495], [6.793, 2.485, 3.957], [5.024, 3.335, 8.245], [7.432, 5.462, 9.633], [5.966, 7.792, 0.881]], "Si": [[2.806, 2.725, 1.965], [0.729, 4.267, 3.754], [3.303, 7.195, 3.314], [3.51, 0.074, 6.051], [0.712, 0.463, 5.574], [8.18, 8.332, 5.68], [2.695, 9.63, 3.202], [2.927, 5.216, 0.659], [2.875, 0.276, 0.251], [7.682, 3.655, 3.219], [0.4, 1.268, 8.346], [1.317, 5.393, 8.264], [5.92, 9.451, 0.692]], "Ti": [[5.855, 3.545, 6.538], [3.237, 2.685, 8.243], [7.177, 6.397, 1.435]]}}, "structure_relaxed_by_dft": {"cubic_cell_side_angstrom": 9.802, "positions_angstrom": {"Mg": [[9.18, 4.177, 0.092], [0.385, 3.653, 6.417], [5.673, 5.125, 8.775], [8.049, 6.181, 7.476], [5.323, 1.434, 3.325], [1.634, 8.406, 8.085], [8.055, 9.11, 3.029], [0.902, 6.921, 1.908], [8.878, 8.901, 0.307], [5.557, 7.295, 5.781], [6.246, 0.145, 7.657], [7.943, 1.589, 0.781], [4.001, 7.611, 0.662], [1.315, 7.37, 5.269], [4.796, 4.876, 3.635], [0.482, 1.568, 2.557], [2.993, 2.565, 4.86], [8.159, 1.862, 5.389], [3.165, 5.212, 6.096], [8.36, 6.153, 4.104]], "N": [[0.243, 1.693, 6.698], [4.508, 0.082, 9.7], [9.007, 3.696, 4.36], [2.045, 1.282, 8.956], [3.3, 6.002, 2.089], [1.84, 8.19, 3.424], [8.647, 7.382, 1.743], [1.298, 5.533, 0.138], [6.855, 5.194, 2.982], [2.239, 4.033, 7.683], [1.931, 9.21, 6.21], [8.98, 9.681, 5.008], [1.336, 3.384, 2.446], [2.607, 0.968, 1.855], [6.363, 5.284, 6.797], [3.909, 6.57, 4.744]], "O": [[1.803, 6.588, 7.258], [9.562, 4.95, 7.835], [9.165, 7.023, 5.815], [0.481, 5.854, 3.523], [6.739, 1.867, 6.686], [4.75, 9.013, 6.603], [3.829, 0.447, 4.399], [1.454, 1.134, 4.245], [3.521, 1.613, 6.602], [4.055, 8.56, 2.568], [3.256, 3.538, 0.578], [7.154, 0.072, 9.498], [7.311, 8.27, 7.057], [4.019, 5.899, 9.403], [2.246, 8.522, 0.19], [4.021, 2.929, 3.028], [7.138, 7.877, 4.479], [9.269, 2.267, 9.251], [6.377, 0.378, 2.098], [8.216, 3.249, 1.716], [9.099, 0.373, 1.765], [1.746, 4.136, 5.039], [4.451, 3.824, 5.394], [0.006, 9.451, 8.519], [6.781, 2.508, 3.935], [5.022, 3.32, 8.283], [7.47, 5.496, 9.612], [5.97, 7.801, 0.859]], "Si": [[2.792, 2.743, 1.971], [0.726, 4.263, 3.739], [3.312, 7.191, 3.309], [3.503, 0.056, 6.06], [0.713, 0.481, 5.589], [8.181, 8.349, 5.684], [2.782, 9.602, 3.174], [2.927, 5.223, 0.639], [2.865, 0.262, 0.252], [7.674, 3.679, 3.204], [0.388, 1.258, 8.357], [1.314, 5.361, 8.248], [5.907, 9.468, 0.698]], "Ti": [[5.806, 3.513, 6.581], [3.231, 2.65, 8.247], [7.182, 6.408, 1.414]]}}, "run_times": ["a learned potential's quench at 7 K/ps in LAMMPS, 4 melts to a run, 4 runs (397 to 401 atoms): 4,176 to 4,391 s each on 4 vCPUs (AMD EPYC).", "a learned potential's quench of 6 small cells in LAMMPS (80 atoms): 273 s on 4 vCPUs (AMD EPYC).", "r²SCAN relaxation, 6 runs (80 to 81 atoms): 20 to 79 s each on 16 vCPUs (AMD EPYC).", "r²SCAN single point, 6 runs (80 to 81 atoms): 6 to 25 s each on 16 vCPUs (AMD EPYC, Intel Xeon).", "HSE06 single point, 6 runs (80 to 81 atoms): 13 to 39 s each on 16 vCPUs (AMD EPYC, Intel Xeon)."]}